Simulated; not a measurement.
{"material": "R-3m RbNdS₂(10-14) on P-4m2 InGaAs₂(100) [zincblende (110)]", "family": "junctions of semiconductors and insulators", "design": {"substrate": "InGaAs2", "film": "RbNdS2", "fit": 1}, "method": "One abrupt interface between two stoichiometric slabs in vacuum, at 0 K, with the film strained to the substrate. Indices are on the axes of each space group's standard setting. Each crystal was relaxed beforehand in r²SCAN+rVV10 in VASP. The learned potential PET-MAD ranked its faces and endings, and with D3 chose the arrangement, and but for magnetic metals and some other magnets set the film's thinning and inner displacements and each slab's far face, which DFT holds as they are. r²SCAN+rVV10 in our DFT code (PAW, 480 eV, dipole correction) relaxed up to 6 Å on each side of the interface, and the same atoms of each slab alone, for up to three pairs of endings. The values are those of the pair with the highest work of separation less the cost of its two cuts, which is the potential's less what the bare slabs gain in DFT. Band edges are those of the unstrained bulk crystals in HSE06, plus any spin–orbit shift from r²SCAN in VASP, lined up by the atoms' potentials in each slab's middle, and followed to the interface along any field there.", "check_against_measurements": {"summary": "The valence offsets were compared with published measurements on 103 pairs, whatever face was measured, and the conduction offsets on 40, many of them derived from measured gaps. They were 0.91 and 0.93 eV off (root mean square). Half of the valence offsets were within 0.38 eV, but 19 missed by over 1 eV, and the worst by 3.9 eV. Sorted afterwards, those with a face that is said to be made neutral by a partly filled plane, or with a warning of a field, did no better than predicting no change, and those with a gap of over 6 eV were about 1.2 eV off. The work and the dipole are unchecked. About a fifth of the library was added after this comparison: most of its magnets, ordered alloys and semimetals, every crystal of over 24 atoms, and those with Pr, Nd or a noble gas.", "properties": {"valence offset": {"bar": "missed, with a mean error in a change of 0.92 eV, against a bar of 0.35 and 1.76 for predicting no change", "least_change_taken_as_resolved": "0.95 eV"}, "conduction offset": {"bar": "missed, with a mean error in a change of 0.70 eV, against a bar of 0.35 and 1.42 for predicting no change", "least_change_taken_as_resolved": "0.95 eV"}}}, "warnings": ["Under this face, InGaAs₂'s ordered cell has planes with unlike shares of In and Ga, where a random alloy's are alike. So its bare levels and the values belong to this ordering and ending, and needn't be the alloy's.", "The 4f electrons of Nd are held in the core, as for a trivalent atom, by pslibrary's PAW files with an added f projector that was set by agreement with VASP.", "InGaAs₂ is a small ordered cell, which stands for a crystal whose mixed atoms are usually disordered. Its gap and band edges may differ from a random one's by a few tenths of an eV.", "In real RbNdS₂, 4f levels can lie inside this gap, which may then be narrower, and neither code has them.", "Nothing tests how far the two crystals would react in time, or whether this interface could be grown. Other faces, endings or oxygen contents can give very different values."], "substrate": {"formula": "InGaAs2", "space_group": "P-4m2", "lattice_lengths_A": [4.129, 4.129, 5.929], "face": "(100)", "cells_in_the_ending": 1, "outer_planes_before_relaxing": "InAs, GaAs at 2.1 Å", "on_the_relaxed_bare_face": "each element's outermost atom lies at a depth of 0.0 Å for As, 0.6 Å for In and 2.2 Å for Ga", "hse06_gap_eV": 0.56, "r2scan_rvv10_gap_without_spin_orbit_coupling_eV": 0.33, "spin_orbit_coupling_included": true, "bare_ionisation_energy_eV": 4.94, "bare_electron_affinity_eV": 4.39}, "film": {"formula": "RbNdS2", "space_group": "R-3m", "lattice_lengths_A": [4.196, 4.196, 22.913], "face": "(10-14)", "cells_in_the_ending": 1, "outer_planes_before_relaxing": "RbNdS, S at 0.4 Å", "on_the_relaxed_bare_face": "each element's outermost atom lies at a depth of 0.0 Å for Rb, 0.1 Å for S and 0.5 Å for Nd", "note": "The lattice lengths are the unstrained crystal's, and the bare levels the strained film's.", "hse06_gap_eV": 3.08, "r2scan_rvv10_gap_without_spin_orbit_coupling_eV": 2.53, "spin_orbit_coupling_included": true, "bare_ionisation_energy_eV": 5.14, "bare_electron_affinity_eV": 2.06}, "fit": "2 cells of RbNdS₂(10-14) on 3 of InGaAs₂(100), with [1-210] along [010], in 73.4 Å² and 120 atoms; the film is strained by −1.6% and −1.7% in the plane and +1.1% along its normal", "values": {"valence_offset_eV": -1.51, "conduction_offset_eV": 1.01, "work_of_separation_J_per_m2": 0.57, "shortest_distance_across_A": 2.65, "interface_dipole_eV": -1.32, "alignment": "straddling (type I), with the lower conduction edge in InGaAs₂ and the higher valence edge in InGaAs₂"}, "standard_errors": {}, "definitions": {"valence_offset_eV": "The film's valence edge less the substrate's.", "conduction_offset_eV": "The film's conduction edge less the substrate's.", "work_of_separation_J_per_m2": "The energy to part the interface into two relaxed slabs, with the film still strained.", "shortest_distance_across_A": "The shortest distance between an atom of the substrate and one of the film.", "interface_dipole_eV": "How far joining raises the film's levels against the substrate's, from where a common vacuum level puts them."}, "search": ["the learned potential PET-MAD, with D3's dispersion, relaxed 32 placings of 2 pairs of endings, and has a work of separation of 0.52 J/m² for this one", "InGaAs₂ ends, before relaxing and in one cell of its face, in InAs, GaAs at 2.1 Å", "RbNdS₂ ends, before relaxing and in one cell of its face, in RbNdS, S at 0.4 Å", "InGaAs₂'s indices are on its ordered cell's axes, and its (100) is the (110) face of its parent zincblende", "the potential has no spin, and was given La in place of Nd"], "other_endings": ["in the same DFT with InGaAs₂ ending in GaAs, InAs at 2.1 Å, which ranks 0.09 J/m² behind: valence offset −1.08 eV, conduction offset +1.43 eV, dipole −1.13 eV and work of separation 0.47 J/m², with a bare ionisation energy of 5.18 eV for InGaAs₂ and S–Ga nearest across (its joined cell's furthest atom, of S, moved 0.90 Å)"], "bonding": "shortest distance across 2.65 Å (S–In, the film's atom first); contacts within 1.17 times their covalent radii and 0.7 Å of both atoms' shortest: S–In 2.7 per nm² at 2.65–2.73 Å, Nd–As 2.7 per nm² at 3.08–3.11 Å, Rb–As 2.7 per nm² at 3.15–3.60 Å", "structure": {"cell_A": [[4.129, 0.0, 0.0], [0.0, 17.787, 0.0], [0.0, 0.0, 56.0]], "symbols": "Ga As In As Ga As In As Ga As In As Ga As In As Ga As In As Ga As In As Ga As In As Ga As In As Ga As In As Ga As In As Ga As In As Ga As In As Ga As In As Ga As In As Ga As In As Ga As In As Ga As In As Ga As In As S Rb Nd S S Rb Nd S S Rb Nd S S Rb Nd S S Rb Nd S S Rb Nd S S Rb Nd S S Rb Nd S S Rb Nd S S Rb Nd S S Rb Nd S S Rb Nd S", "substrate_atoms": 72, "positions_from_the_learned_potential_A": [[2.06, 2.57, 7.82], [4.12, 1.47, 7.05], [0.0, 0.03, 9.29], [2.06, 4.35, 9.48], [2.07, 2.94, 11.52], [0.0, 1.56, 11.46], [0.0, 0.0, 13.56], [2.06, 4.33, 13.56], [2.06, 2.96, 15.62], [0.0, 1.6, 15.62], [0.0, 0.0, 17.69], [2.06, 4.33, 17.69], [2.06, 2.96, 19.75], [0.0, 1.6, 19.75], [0.0, 0.0, 21.81], [2.06, 4.33, 21.81], [2.06, 2.96, 23.88], [0.0, 1.6, 23.88], [0.0, 17.74, 25.85], [2.06, 4.44, 25.87], [2.06, 2.95, 27.77], [4.13, 1.63, 27.83], [4.12, 17.54, 29.55], [2.07, 3.86, 29.98], [2.06, 8.5, 7.82], [4.12, 7.4, 7.05], [0.0, 5.96, 9.29], [2.06, 10.27, 9.48], [2.07, 8.87, 11.52], [0.0, 7.49, 11.46], [0.0, 5.93, 13.56], [2.06, 10.26, 13.56], [2.06, 8.89, 15.62], [0.0, 7.53, 15.62], [0.0, 5.93, 17.69], [2.06, 10.26, 17.69], [2.06, 8.89, 19.75], [0.0, 7.53, 19.75], [0.0, 5.93, 21.81], [2.06, 10.26, 21.81], [2.06, 8.89, 23.88], [0.0, 7.53, 23.88], [4.13, 6.06, 26.07], [2.07, 10.19, 26.02], [2.07, 8.95, 28.22], [0.0, 7.5, 28.36], [0.0, 5.38, 30.09], [2.06, 10.4, 30.22], [2.06, 14.43, 7.82], [4.12, 13.33, 7.05], [0.0, 11.89, 9.29], [2.06, 16.2, 9.48], [2.07, 14.8, 11.52], [0.0, 13.42, 11.46], [0.0, 11.86, 13.56], [2.06, 16.19, 13.56], [2.06, 14.82, 15.62], [0.0, 13.46, 15.62], [0.0, 11.86, 17.69], [2.06, 16.19, 17.69], [2.06, 14.82, 19.75], [0.0, 13.46, 19.75], [0.0, 11.86, 21.81], [2.06, 16.19, 21.81], [2.06, 14.82, 23.88], [0.0, 13.46, 23.88], [0.0, 11.83, 25.97], [2.06, 16.19, 25.87], [2.06, 14.88, 27.94], [0.0, 13.54, 27.96], [4.13, 12.03, 30.04], [2.06, 16.11, 30.05], [2.07, 8.97, 48.95], [0.01, 15.33, 48.95], [0.01, 10.8, 48.63], [2.08, 12.8, 48.56], [0.01, 10.96, 45.82], [2.08, 8.47, 45.65], [2.07, 12.96, 45.67], [0.01, 14.9, 45.44], [2.07, 12.94, 42.74], [0.01, 10.49, 42.5], [0.01, 14.94, 42.5], [2.08, 8.04, 42.25], [0.01, 14.85, 39.64], [2.08, 12.4, 39.4], [2.08, 7.96, 39.4], [0.01, 9.95, 39.15], [2.08, 7.98, 36.53], [0.01, 14.36, 36.29], [0.01, 9.92, 36.28], [2.07, 11.94, 35.95], [0.0, 9.78, 33.5], [2.07, 7.61, 32.46], [2.07, 11.64, 33.06], [0.0, 13.47, 32.29], [2.07, 0.08, 48.95], [0.01, 6.43, 48.95], [0.01, 1.91, 48.63], [2.08, 3.91, 48.56], [0.01, 2.06, 45.82], [2.08, 17.36, 45.65], [2.07, 4.06, 45.67], [0.01, 6.0, 45.44], [2.07, 4.05, 42.74], [0.01, 1.6, 42.5], [0.01, 6.04, 42.5], [2.08, 16.93, 42.25], [0.01, 5.96, 39.64], [2.08, 3.51, 39.4], [2.08, 16.85, 39.4], [0.01, 1.06, 39.15], [2.08, 16.87, 36.46], [0.02, 5.57, 36.14], [0.01, 1.07, 36.18], [2.07, 3.03, 35.93], [0.01, 1.09, 33.24], [2.09, 16.15, 33.22], [2.07, 3.09, 33.0], [0.0, 5.14, 32.79]], "relaxed_positions_A": [[2.06, 2.57, 7.82], [4.12, 1.47, 7.05], [0.0, 0.03, 9.29], [2.06, 4.35, 9.48], [2.07, 2.94, 11.52], [0.0, 1.56, 11.46], [0.0, 0.0, 13.56], [2.06, 4.33, 13.56], [2.06, 2.96, 15.62], [0.0, 1.6, 15.62], [0.0, 0.0, 17.69], [2.06, 4.33, 17.69], [2.06, 2.96, 19.75], [0.0, 1.6, 19.75], [0.0, 0.0, 21.81], [2.06, 4.33, 21.81], [2.06, 2.96, 23.88], [0.0, 1.6, 23.88], [0.0, 17.73, 25.86], [2.07, 4.45, 25.87], [2.07, 2.95, 27.78], [4.13, 1.63, 27.84], [4.13, 17.56, 29.6], [2.07, 3.83, 30.0], [2.06, 8.5, 7.82], [4.12, 7.4, 7.05], [0.0, 5.96, 9.29], [2.06, 10.27, 9.48], [2.07, 8.87, 11.52], [0.0, 7.49, 11.46], [0.0, 5.93, 13.56], [2.06, 10.26, 13.56], [2.06, 8.89, 15.62], [0.0, 7.53, 15.62], [0.0, 5.93, 17.69], [2.06, 10.26, 17.69], [2.06, 8.89, 19.75], [0.0, 7.53, 19.75], [0.0, 5.93, 21.81], [2.06, 10.26, 21.81], [2.06, 8.89, 23.88], [0.0, 7.53, 23.88], [4.13, 6.07, 26.09], [2.07, 10.18, 26.02], [2.07, 8.96, 28.24], [0.0, 7.5, 28.39], [0.0, 5.35, 30.11], [2.07, 10.4, 30.24], [2.06, 14.43, 7.82], [4.12, 13.33, 7.05], [0.0, 11.89, 9.29], [2.06, 16.2, 9.48], [2.07, 14.8, 11.52], [0.0, 13.42, 11.46], [0.0, 11.86, 13.56], [2.06, 16.19, 13.56], [2.06, 14.82, 15.62], [0.0, 13.46, 15.62], [0.0, 11.86, 17.69], [2.06, 16.19, 17.69], [2.06, 14.82, 19.75], [0.0, 13.46, 19.75], [0.0, 11.86, 21.81], [2.06, 16.19, 21.81], [2.06, 14.82, 23.88], [0.0, 13.46, 23.88], [0.0, 11.82, 25.97], [2.07, 16.18, 25.87], [2.07, 14.88, 27.94], [0.0, 13.53, 27.97], [4.13, 12.02, 30.08], [2.06, 16.11, 30.04], [2.07, 9.1, 48.81], [0.01, 15.46, 48.81], [0.0, 10.93, 48.49], [2.07, 12.94, 48.43], [0.0, 11.09, 45.68], [2.07, 8.6, 45.51], [2.07, 13.09, 45.53], [0.01, 15.03, 45.3], [2.07, 13.07, 42.61], [0.01, 10.62, 42.36], [0.01, 15.07, 42.36], [2.07, 8.17, 42.12], [0.0, 14.98, 39.51], [2.07, 12.53, 39.26], [2.07, 8.09, 39.26], [0.01, 10.08, 39.02], [2.07, 8.05, 36.45], [0.01, 14.39, 36.19], [0.01, 9.95, 36.2], [2.07, 11.94, 35.88], [0.01, 9.76, 33.47], [2.07, 7.58, 32.48], [2.07, 11.6, 33.07], [0.01, 13.41, 32.33], [2.07, 0.21, 48.81], [0.01, 6.56, 48.81], [0.0, 2.04, 48.49], [2.07, 4.04, 48.43], [0.0, 2.2, 45.68], [2.07, 17.49, 45.51], [2.07, 4.19, 45.53], [0.01, 6.14, 45.3], [2.07, 4.18, 42.61], [0.01, 1.73, 42.36], [0.01, 6.18, 42.36], [2.07, 17.06, 42.12], [0.0, 6.09, 39.51], [2.07, 3.64, 39.26], [2.07, 16.98, 39.26], [0.01, 1.19, 39.02], [2.07, 16.94, 36.39], [0.01, 5.6, 36.09], [0.01, 1.12, 36.12], [2.07, 3.04, 35.86], [0.01, 1.1, 33.2], [2.07, 16.14, 33.19], [2.07, 3.06, 33.01], [0.01, 5.07, 32.82]], "largest_force_eV_per_A": 0.024}, "notes_on_the_results": {"warnings": ["In the slab of RbNdS₂, the elements' potentials have shifted from the bulk's by amounts that differ by 0.37 eV, and their mean places its edges."]}, "run_times": ["structure search with the learned potential PET-MAD and D3 (120 atoms): 185 s on 16 vCPUs (AMD EPYC).", "r²SCAN+rVV10 potentials and edges of a bulk crystal in our DFT code, 2 runs (4 atoms): 6 s each on 16 vCPUs (AMD EPYC).", "HSE06 band edges of a bulk crystal in our DFT code (4 atoms): 7 s on 16 vCPUs (AMD EPYC).", "HSE06 band edges of a bulk crystal in our DFT code (4 atoms): 14 s on 16 vCPUs (AMD EPYC).", "r²SCAN+rVV10 relaxation of a slab in our DFT code, 5 runs (48 to 120 atoms): 56 to 541 s each on 16 vCPUs (AMD EPYC, Intel Xeon).", "r²SCAN+rVV10 single point of a slab in our DFT code, 5 runs (48 to 120 atoms): 44 to 488 s each on 16 vCPUs (AMD EPYC, Intel Xeon)."]}